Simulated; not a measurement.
{"material": "Pnma TiSi(210) on Fm-3m PbSe(100)", "family": "metals on semiconductors and insulators", "design": {"substrate": "PbSe", "film": "TiSi", "fit": 1}, "method": "One abrupt interface between two stoichiometric slabs in vacuum, at 0 K, with the film strained to the substrate. Indices are on the axes of each space group's standard setting. Each crystal was relaxed beforehand in r²SCAN+rVV10 in VASP. The learned potential PET-MAD ranked its faces and endings, and with D3 chose the arrangement, and but for magnetic metals and some other magnets set the film's thinning and inner displacements and each slab's far face, which DFT holds as they are. r²SCAN+rVV10 in our DFT code (PAW, 480 eV, dipole correction) relaxed up to 6 Å on each side of the interface, and the same atoms of each slab alone, for up to three pairs of endings. The values are those of the pair with the highest work of separation less the cost of its two cuts, which is the potential's less what the bare slabs gain in DFT. Band edges are those of the unstrained bulk crystals in HSE06, plus any spin–orbit shift, lined up by the atoms' potentials in each slab's middle, and followed to the interface along any field there. The spin–orbit shifts of PbSe are HSE06's own, on that build. They're how far the whole zone's edges move, against the mean potential, when the coupling is turned on.", "check_against_measurements": {"summary": "The barriers were compared with published measurements on 249 pairs, whatever face was measured and with a pair's two barriers related by its measured gap, and were 0.45 eV off for electrons and 0.53 for holes (root mean square), with the largest misses on wide gaps. Their differences between two substrates under one metal beat predicting none, though for electrons only narrowly without the gaps of over 5 eV, but those between two metals on one substrate didn't: they were 0.44 eV off against 0.38, though 70% of those measured at 0.2 eV or more had the right sign. The works were compared with those of 62 pairs, mostly from liquid drops on ceramics or glass and then raised by 28% (the median by which the solid metals' calculated surface energies exceed their liquids' measured surface tensions), and were 0.76 J/m² too high on average, most of all on nitrides, SiC and diamond, and their differences were worse than predicting none (1.04 against 0.54 J/m²). The dipole is unchecked. Where two metals' barriers were calculated to differ by 0.65 eV or more, the measured difference was typically a third of that, so a ranking of metals is the calculation's, and may not hold in real contacts. The 25 electron barriers that were calculated at 0.6 eV or less, with 1.5 eV or more for holes, were 0.5 eV too low on average. About a fifth of the library was added after this comparison: most of its magnets, ordered alloys and semimetals, every crystal of over 24 atoms, and those with Pr, Nd or a noble gas. Eleven electron barriers with those metals, seven of them Cr's, were then 0.77 eV off, or 0.43 without Cr on BN, which was 2.2 eV too low. Three more were stopped unfinished.", "properties": {"electron barrier": {"bar": "missed, with an error in a change of substrate of 0.63 eV, against a bar of 0.40 and 1.31 for predicting no change", "least_change_taken_as_resolved": "0.65 eV"}, "hole barrier": {"bar": "missed, with an error in a change of substrate of 0.80 eV, against a bar of 0.40 and 1.71 for predicting no change", "least_change_taken_as_resolved": "0.8 eV"}}, "failed": {"a barrier's change between two metals on one substrate": "an error of 0.44 eV, against a bar of 0.40 and 0.38 for predicting no change", "work of separation": "an error in a change of 1.04 J/m², against a bar of 0.45 and 0.54 for predicting no change"}}, "known_limit": "Against measurements of liquid metals on crystals with a gap, this method's works of separation did worse than predicting no change. They are those of ideal, clean faces, and can be many times the measured ones, above all on diamond, SiC and nitrides. Our DFT code often warns that a k-mesh, which is shifted off Γ, lacks the crystal's symmetry. For 107 bulk crystals with that warning, the HSE06 gaps were within 0.1 eV of VASP's. Its effect on the slabs is untested.", "warnings": ["Nothing tests how far the two crystals would react in time, or whether this interface could be grown. Other faces, endings or oxygen contents can give very different values."], "caution": "Some of these results are doubtful; see the notes after them.", "substrate": {"formula": "PbSe", "space_group": "Fm-3m", "lattice_lengths_A": [6.145, 6.145, 6.145], "face": "(100)", "cells_in_the_ending": 1, "outer_planes_before_relaxing": "PbSe, PbSe at 3.1 Å", "on_the_relaxed_bare_face": "each element's outermost atom lies at a depth of 0.0 Å for Se and 0.1 Å for Pb", "hse06_gap_eV": 0.15, "r2scan_rvv10_gap_without_spin_orbit_coupling_eV": 0.57, "spin_orbit_coupling_included": true, "bare_ionisation_energy_eV": 4.52, "bare_electron_affinity_eV": 4.37}, "film": {"formula": "TiSi", "space_group": "Pnma", "lattice_lengths_A": [6.5, 3.627, 4.988], "face": "(210)", "cells_in_the_ending": 1, "outer_planes_before_relaxing": "Ti₂Si₂, Ti₂Si₂ at 0.7 Å, Ti₂Si₂ at 2.5 Å", "on_the_relaxed_bare_face": "each element's outermost atom lies at a depth of 0.0 Å for Si and 0.4 Å for Ti", "note": "The lattice lengths are the unstrained crystal's, and the bare levels the strained film's.", "bare_work_function_eV": 4.45}, "fit": "2 cells of TiSi(210) on 5 of PbSe(100), with [001] along [01-3], in 94.4 Å² and 160 atoms; the film is strained by −0.2% and −2.6% in the plane and +0.8% along its normal", "values": {"electron_barrier_eV": null, "hole_barrier_eV": null, "work_of_separation_J_per_m2": 0.93, "shortest_distance_across_A": 2.4, "interface_dipole_eV": null}, "standard_errors": {"electron_barrier_eV": null, "hole_barrier_eV": null, "interface_dipole_eV": null}, "definitions": {"electron_barrier_eV": "The substrate's conduction edge less the Fermi level.", "hole_barrier_eV": "The Fermi level less the substrate's valence edge.", "work_of_separation_J_per_m2": "The energy to part the interface into two relaxed slabs, with the film still strained.", "shortest_distance_across_A": "The shortest distance between an atom of the substrate and one of the film.", "interface_dipole_eV": "How far joining raises the film's levels against the substrate's, from where a common vacuum level puts them.", "standard_errors": "Rough allowances for tied endings, a field in a slab, charge in r²SCAN's bands or a semimetal's gap on the k-mesh. They aren't statistical, and leave out the method's own error."}, "search": ["the learned potential PET-MAD, with D3's dispersion, relaxed 32 placings, and has a work of separation of 1.07 J/m² for this one", "PbSe ends, before relaxing and in one cell of its face, in PbSe, PbSe at 3.1 Å", "TiSi ends, before relaxing and in one cell of its face, in Ti₂Si₂, Ti₂Si₂ at 0.7 Å, Ti₂Si₂ at 2.5 Å"], "other_endings": [], "bonding": "shortest distance across 2.40 Å (Si–Se, the film's atom first); contacts within 1.17 times their covalent radii and 0.7 Å of both atoms' shortest: Si–Se 2.1 per nm² at 2.40–2.53 Å, Ti–Se 6.4 per nm² at 2.63–2.78 Å, Si–Pb 1.1 per nm² at 2.88 Å, Ti–Pb 4.2 per nm² at 3.00–3.25 Å", "structure": {"cell_A": [[4.345, 8.69, 0.0], [-8.69, 4.345, 0.0], [0.0, 0.0, 48.0]], "symbols": "Pb Se Pb Se Pb Se Pb Se Pb Se Pb Se Pb Se Pb Se Pb Se Pb Se Pb Se Pb Se Pb Se Pb Se Pb Se Pb Se Pb Se Pb Se Pb Se Pb Se Pb Se Pb Se Pb Se Pb Se Pb Se Pb Se Pb Se Pb Se Pb Se Pb Se Pb Se Pb Se Pb Se Pb Se Pb Se Pb Se Pb Se Pb Se Pb Se Pb Se Si Si Ti Ti Ti Ti Si Si Si Si Ti Ti Ti Ti Si Si Si Si Ti Ti Ti Ti Si Si Si Si Ti Ti Ti Ti Si Si Si Si Ti Ti Ti Ti Si Si Si Si Ti Ti Ti Ti Si Si Si Si Ti Ti Ti Ti Si Si Si Si Ti Ti Ti Ti Si Si Si Si Ti Ti Ti Ti Si Si Si Si Ti Ti Ti Ti Si Si", "substrate_atoms": 80, "positions_from_the_learned_potential_A": [[-2.18, 6.52, 6.72], [-4.35, 4.34, 6.7], [-4.35, 4.34, 9.6], [-2.18, 6.51, 9.6], [-2.17, 6.52, 12.8], [-4.35, 4.35, 12.8], [-4.35, 4.35, 15.88], [-2.17, 6.52, 15.88], [-2.17, 6.52, 18.95], [-4.35, 4.35, 18.95], [-4.35, 4.35, 22.02], [-2.17, 6.52, 22.02], [-2.24, 6.5, 25.07], [-4.36, 4.29, 24.99], [-4.85, 4.69, 28.35], [-2.64, 6.46, 28.2], [-2.18, 10.86, 6.72], [-4.35, 8.68, 6.7], [-4.35, 8.69, 9.6], [-2.18, 10.86, 9.6], [-2.17, 10.86, 12.8], [-4.35, 8.69, 12.8], [-4.35, 8.69, 15.88], [-2.17, 10.86, 15.88], [-2.17, 10.86, 18.95], [-4.35, 8.69, 18.95], [-4.35, 8.69, 22.02], [-2.17, 10.86, 22.02], [-2.14, 10.88, 25.01], [-4.36, 8.68, 25.03], [-4.06, 8.95, 28.41], [-1.65, 10.6, 28.13], [-6.52, 6.52, 6.72], [-4.35, 13.03, 6.7], [4.34, 8.69, 9.6], [-6.52, 6.51, 9.6], [-6.52, 6.52, 12.8], [0.0, 0.0, 12.8], [0.0, 0.0, 15.88], [-6.52, 6.52, 15.88], [-6.52, 6.52, 18.95], [0.0, 0.0, 18.95], [0.0, 0.0, 22.02], [-6.52, 6.52, 22.02], [-6.52, 6.6, 25.01], [-4.34, 13.03, 25.01], [-8.16, 4.66, 28.32], [-6.81, 7.45, 28.39], [2.17, 6.52, 6.72], [-0.0, 4.34, 6.7], [-0.0, 4.34, 9.6], [2.17, 6.51, 9.6], [2.17, 6.52, 12.8], [0.0, 4.35, 12.8], [0.0, 4.35, 15.88], [2.17, 6.52, 15.88], [2.17, 6.52, 18.95], [0.0, 4.35, 18.95], [0.0, 4.35, 22.02], [2.17, 6.52, 22.02], [2.25, 6.55, 25.02], [-0.02, 4.32, 25.02], [0.23, 5.59, 28.53], [2.77, 6.98, 28.16], [-2.18, 2.17, 6.72], [-0.0, 8.68, 6.7], [-0.0, 8.69, 9.6], [-2.18, 2.17, 9.6], [-2.17, 2.17, 12.8], [0.0, 8.69, 12.8], [0.0, 8.69, 15.88], [-2.17, 2.17, 15.88], [-2.17, 2.17, 18.95], [0.0, 8.69, 18.95], [0.0, 8.69, 22.02], [-2.17, 2.17, 22.02], [-2.1, 2.29, 24.97], [-0.04, 8.59, 24.97], [0.77, 9.23, 27.82], [-1.56, 2.48, 28.87], [1.36, 5.23, 41.3], [-2.55, 8.28, 41.3], [-4.72, 9.5, 40.87], [-0.92, 6.24, 40.87], [-0.26, 3.22, 40.4], [-4.09, 6.42, 40.4], [-6.39, 7.56, 40.53], [-2.55, 4.39, 40.53], [-4.98, 8.33, 38.69], [-0.14, 7.14, 38.69], [-2.41, 8.29, 38.61], [1.43, 5.1, 38.61], [-6.63, 6.38, 38.07], [-1.74, 5.28, 38.07], [-4.07, 6.31, 37.89], [-0.15, 3.28, 37.89], [-2.6, 7.18, 36.28], [2.21, 5.92, 36.28], [-0.04, 7.12, 36.14], [-4.91, 8.25, 36.14], [-4.24, 5.21, 35.62], [0.63, 4.08, 35.62], [-1.7, 5.14, 35.5], [-6.49, 6.42, 35.5], [-0.21, 6.0, 33.9], [-4.11, 9.06, 33.9], [2.34, 5.93, 33.72], [-2.52, 7.07, 33.71], [-1.88, 4.01, 33.19], [-5.7, 7.23, 33.18], [0.68, 3.96, 33.05], [-4.12, 5.22, 33.02], [2.15, 4.78, 31.34], [-1.72, 7.93, 31.3], [-4.02, 9.06, 31.45], [-0.13, 5.92, 31.45], [0.47, 2.84, 30.73], [-3.29, 6.12, 30.75], [-5.59, 7.08, 30.49], [-1.71, 4.16, 30.63], [-0.82, 0.88, 41.3], [-4.72, 3.93, 41.3], [-6.89, 5.15, 40.87], [-3.09, 1.89, 40.87], [1.91, 7.57, 40.4], [-1.91, 10.77, 40.4], [-4.22, 11.91, 40.53], [-0.37, 8.73, 40.53], [-7.15, 3.98, 38.69], [-2.31, 2.8, 38.69], [-4.58, 3.95, 38.61], [-0.75, 0.76, 38.61], [-4.46, 10.72, 38.07], [0.43, 9.63, 38.07], [-1.9, 10.65, 37.89], [2.02, 7.63, 37.89], [-4.77, 2.84, 36.28], [0.04, 1.58, 36.28], [-2.22, 2.77, 36.14], [-7.08, 3.91, 36.14], [-2.07, 9.55, 35.62], [2.8, 8.42, 35.62], [0.48, 9.49, 35.49], [-4.32, 10.76, 35.51], [-2.39, 1.66, 33.84], [-6.27, 4.73, 33.87], [0.16, 1.59, 33.72], [-4.7, 2.72, 33.7], [0.28, 8.37, 33.19], [-3.55, 11.6, 33.23], [2.83, 8.32, 33.04], [-1.96, 9.58, 33.04], [-0.04, 0.44, 31.35], [-3.93, 3.58, 31.26], [-6.19, 4.73, 31.38], [-2.34, 1.56, 31.29], [2.67, 7.14, 30.74], [-1.19, 10.41, 30.71], [-3.45, 11.41, 30.66], [0.45, 8.34, 30.54]], "relaxed_positions_A": [[-2.18, 6.52, 6.72], [-4.35, 4.34, 6.7], [-4.35, 4.34, 9.6], [-2.18, 6.51, 9.6], [-2.17, 6.52, 12.8], [-4.35, 4.35, 12.8], [-4.35, 4.35, 15.88], [-2.17, 6.52, 15.88], [-2.17, 6.52, 18.95], [-4.35, 4.35, 18.95], [-4.35, 4.35, 22.02], [-2.17, 6.52, 22.02], [-2.22, 6.49, 25.04], [-4.36, 4.29, 25.0], [-5.12, 4.74, 28.43], [-2.78, 6.23, 28.17], [-2.18, 10.86, 6.72], [-4.35, 8.68, 6.7], [-4.35, 8.69, 9.6], [-2.18, 10.86, 9.6], [-2.17, 10.86, 12.8], [-4.35, 8.69, 12.8], [-4.35, 8.69, 15.88], [-2.17, 10.86, 15.88], [-2.17, 10.86, 18.95], [-4.35, 8.69, 18.95], [-4.35, 8.69, 22.02], [-2.17, 10.86, 22.02], [-2.13, 10.86, 25.01], [-4.36, 8.67, 25.05], [-3.9, 8.83, 28.46], [-1.52, 10.58, 28.11], [-6.52, 6.52, 6.72], [-4.35, 13.03, 6.7], [4.34, 8.69, 9.6], [-6.52, 6.51, 9.6], [-6.52, 6.52, 12.8], [0.0, 0.0, 12.8], [0.0, 0.0, 15.88], [-6.52, 6.52, 15.88], [-6.52, 6.52, 18.95], [0.0, 0.0, 18.95], [0.0, 0.0, 22.02], [-6.52, 6.52, 22.02], [-6.5, 6.6, 25.01], [-4.33, 13.03, 25.04], [-8.37, 4.64, 28.18], [-6.84, 7.44, 28.33], [2.17, 6.52, 6.72], [-0.0, 4.34, 6.7], [-0.0, 4.34, 9.6], [2.17, 6.51, 9.6], [2.17, 6.52, 12.8], [0.0, 4.35, 12.8], [0.0, 4.35, 15.88], [2.17, 6.52, 15.88], [2.17, 6.52, 18.95], [0.0, 4.35, 18.95], [0.0, 4.35, 22.02], [2.17, 6.52, 22.02], [2.23, 6.51, 25.0], [-0.02, 4.32, 25.03], [0.26, 5.56, 28.5], [2.81, 6.81, 28.13], [-2.18, 2.17, 6.72], [-0.0, 8.68, 6.7], [-0.0, 8.69, 9.6], [-2.18, 2.17, 9.6], [-2.17, 2.17, 12.8], [0.0, 8.69, 12.8], [0.0, 8.69, 15.88], [-2.17, 2.17, 15.88], [-2.17, 2.17, 18.95], [0.0, 8.69, 18.95], [0.0, 8.69, 22.02], [-2.17, 2.17, 22.02], [-2.12, 2.28, 24.97], [-0.04, 8.59, 24.96], [0.88, 9.19, 27.82], [-1.6, 2.57, 28.89], [1.34, 5.26, 41.34], [-2.56, 8.32, 41.34], [-4.74, 9.53, 40.9], [-0.94, 6.27, 40.91], [-0.28, 3.26, 40.44], [-4.11, 6.46, 40.44], [-6.41, 7.6, 40.57], [-2.56, 4.42, 40.57], [-5.0, 8.36, 38.73], [-0.16, 7.18, 38.73], [-2.43, 8.33, 38.65], [1.41, 5.14, 38.65], [-6.65, 6.42, 38.11], [-1.76, 5.32, 38.1], [-4.09, 6.34, 37.93], [-0.17, 3.32, 37.93], [-2.62, 7.22, 36.32], [2.19, 5.96, 36.32], [-0.06, 7.15, 36.18], [-4.92, 8.29, 36.18], [-4.26, 5.25, 35.66], [0.61, 4.11, 35.66], [-1.72, 5.17, 35.52], [-6.5, 6.46, 35.52], [-0.21, 6.01, 33.93], [-4.09, 9.1, 33.93], [2.34, 5.96, 33.75], [-2.53, 7.09, 33.73], [-1.87, 4.03, 33.21], [-5.67, 7.26, 33.22], [0.69, 3.98, 33.06], [-4.11, 5.24, 33.06], [2.16, 4.82, 31.38], [-1.72, 7.95, 31.3], [-4.0, 9.1, 31.45], [-0.13, 5.93, 31.46], [0.48, 2.88, 30.71], [-3.33, 6.14, 30.76], [-5.63, 7.15, 30.53], [-1.73, 4.2, 30.64], [-0.83, 0.92, 41.34], [-4.74, 3.97, 41.34], [-6.91, 5.19, 40.9], [-3.11, 1.93, 40.91], [1.9, 7.61, 40.44], [-1.93, 10.81, 40.44], [-4.24, 11.94, 40.57], [-0.39, 8.77, 40.57], [-7.17, 4.02, 38.73], [-2.33, 2.83, 38.73], [-4.6, 3.98, 38.65], [-0.76, 0.8, 38.65], [-4.47, 10.76, 38.11], [0.41, 9.66, 38.1], [-1.91, 10.69, 37.93], [2.0, 7.66, 37.93], [-4.79, 2.88, 36.32], [0.02, 1.61, 36.32], [-2.23, 2.81, 36.18], [-7.1, 3.94, 36.18], [-2.08, 9.59, 35.66], [2.79, 8.46, 35.66], [0.46, 9.52, 35.51], [-4.33, 10.8, 35.53], [-2.39, 1.67, 33.88], [-6.27, 4.75, 33.91], [0.16, 1.61, 33.75], [-4.7, 2.74, 33.74], [0.3, 8.38, 33.2], [-3.52, 11.62, 33.23], [2.85, 8.34, 33.06], [-1.94, 9.6, 33.06], [-0.01, 0.46, 31.35], [-3.91, 3.58, 31.31], [-6.15, 4.77, 31.41], [-2.32, 1.56, 31.31], [2.69, 7.16, 30.73], [-1.18, 10.44, 30.72], [-3.44, 11.46, 30.63], [0.46, 8.37, 30.55]], "largest_force_eV_per_A": 0.045}, "notes_on_the_results": {"warnings": ["Spin–orbit coupling may close or invert PbSe's gap, so its edges may be out by a few tenths of an eV.", "The Fermi level has reached r²SCAN's own conduction band, whose carriers hold it back, so the barriers are less sure. The edges are read just behind the relaxed atoms.", "The joined cell has rearranged, moving an atom of Pb in PbSe by 1.3 Å, and another search could end elsewhere.", "The comparison with measurements had no search of the whole zone, and took every spin–orbit shift from r²SCAN, so it doesn't test how the edges of PbSe are found here."], "why_null": "Values of electron_barrier_eV, hole_barrier_eV and interface_dipole_eV that aren't known to be sound are left out."}, "run_times": ["structure search with the learned potential PET-MAD and D3 (160 atoms): 178 s on 16 vCPUs (Intel Xeon).", "r²SCAN+rVV10 potentials and edges of a bulk crystal in our DFT code (2 atoms): 4 s on 16 vCPUs (AMD EPYC).", "HSE06 band edges of a bulk crystal in our DFT code (2 atoms): 6 s on 16 vCPUs (AMD EPYC).", "r²SCAN+rVV10 relaxation of a slab in our DFT code, 3 runs (80 to 160 atoms): 51 to 328 s each on 16 vCPUs (AMD EPYC, Intel Xeon).", "r²SCAN+rVV10 single point of a slab in our DFT code (160 atoms): 261 s on 60 vCPUs (AMD EPYC).", "r²SCAN+rVV10 single point of a slab in our DFT code, 2 runs (80 atoms): 43 to 72 s each on 16 vCPUs (AMD EPYC).", "HSE06 band edges of PbSe, at listed points and over the zone, in our DFT code (2 atoms): 9 s on 16 vCPUs (Intel Xeon).", "HSE06 band edges of PbSe over the zone, without and with spin–orbit coupling, each started from r²SCAN, in our DFT code (2 atoms): 41 s on 16 vCPUs (Intel Xeon)."]}